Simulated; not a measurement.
{"property": "nucleation of a metal on a surface: a small cluster, flat against heaped", "metal": "Sn", "atoms": 2, "substrate": "bare WC(0001), ending in W", "series": ["Sn clusters on bare WC(0001), ending in W, by the number of atoms", "Clusters of 2 atoms on bare WC(0001), ending in W, by the metal", "Clusters of 2 Sn atoms, by the substrate"], "slab": "The slab was cut from the bulk crystal, with 7 atomic layers, and W outermost on both sides. The lowest 3 are held at the bulk's places. Its cell has 84 atoms.", "method": "Plane-wave PAW DFT, with a dipole correction, a 3×3 k-mesh and 0.15 eV of Gaussian smearing, from which the energies are extrapolated to none. r²SCAN+rVV10 (cutoff 450 eV) chose the structures. RPBE (420 eV) and PBEsol (420 eV) relaxed those again wherever they give a value, with no wider search. All are on r²SCAN+rVV10's lattice. In the DFT code each final energy had a search for lower electronic states with collinear spins, which doesn't try every magnetic order. There is no spin–orbit, zero-point or thermal term, and no vibrations were calculated. The free atom is in each method's lowest state, which needn't be the real atom's.", "search": "The learned potentials PET-MAD-S v1.6.0 and PET-OMat-S v1.0.0 (with D3) and a third one relaxed 350 random, grown and altered starts, and any that split or came within 4.3 Å of its periodic image was dropped. r²SCAN+rVV10 at 450 eV on a 2×2 k-mesh shifted off Γ began to relax 11 of their low structures, and went on with 8, of which 5 had the full settings. A potential also chose some of the relaxations' steps, but every structure here ends on DFT's own forces (at most 0.06 eV/Å, or 0.08 in the other relaxed methods).", "definitions": "A cluster is heaped if an atom sits on top of others, or stands over 1.2 Å above one and clearly further from the slab, so an upright one counts. Any other is called flat, and can be tilted, puckered or even three-dimensional. Either may be a saddle. One under which a bond of the slab has parted counts apart, as reacted. Reactions, alloying and defects weren't searched for. But for their difference, the energies are of the lower of flat and heaped, and a positive binding is a gain.", "known_errors": "This method missed our own marks against measurements. In r²SCAN+rVV10, dimers' binding on metals had a median error of 47% (0.09 eV; always guessing the measured median gives 34%), too strong in 6 of 14, with the right sign in 10 of 11 changes over 0.1 eV. Lone atoms' binding, nearly all on metals, had a median error of 26% (0.53 eV; always guessing the measured median gives 15%), too strong in 21 of 26, with the right sign in 48 of 62 changes over 0.1 eV. Whether the flat cluster of six is the lower gave the observed wetting in 50 of 59 pairs, and wrongly said 'wets' in 9 and 'does not wet' in 0, while guessing that metals alone are wetted gets 50. No nitride, silica or passivated face was among these. A search of twice the effort from another seed, on 25 random pairs of this sort, ended over 0.1 eV lower for 8 of 129 structures and as much higher for 1 (by at most 1.2 eV, or 11% of that one's binding against free atoms). It found 6 forms that the first hadn't, and missed 3. With a denser mesh (and a metal one layer thicker) or a wider sheet, the binding per atom of 12 clusters of four against free atoms moved by at most 0.09 eV (2%). Heaped less flat moved by at most 0.11 eV (10% of its mean size), but for one case whose new search missed the lowest heap, by 2.0 eV.", "doubts": ["Some of these results are doubtful; see the notes after them."], "energies_eV": {"binding per atom, against lone adatoms": {"r²SCAN+rVV10": 0.31, "RPBE": 0.29, "PBEsol": 0.3}, "binding of the last atom, against a lone adatom": {"r²SCAN+rVV10": 0.63, "RPBE": 0.58, "PBEsol": 0.59}, "binding per atom, against free atoms": {"r²SCAN+rVV10": 4.51, "RPBE": 3.71, "PBEsol": 4.59}}, "agreement_on_the_sign": {"binding per atom, against lone adatoms": "all 3 methods agree"}, "forms_not_found": {"heaped": "Of the heaped structures that r²SCAN+rVV10 followed, 2 became flat."}, "structures_in_r²SCAN+rVV10": {"surface_cell_ang": [[10.07, 0.0], [-5.04, 8.72]], "flat": {"shape": "a line", "raised_atoms": 0, "distances_between_neighbours_ang": [2.98], "each_atom's_nearest_in_the_slab_ang": ["W 2.78, W 2.83", "W 2.78, W 2.83"], "heights_over_the_clean_slab's_highest_atom_but_H_ang": [2.39, 2.39], "largest_move_of_a_slab_atom_but_H_ang": 0.05, "bader_charge_e": -0.04, "atoms'_Hirshfeld_moments_muB": [0.0, 0.0], "moment_of_the_cell_muB": 0.0, "work_function_eV": 4.67, "binding_within_the_cluster_lifted_off_and_frozen_eV": 2.4, "binding_of_that_frozen_cluster_to_the_slab_eV": 6.63, "distance_to_its_periodic_image_ang": 7.6, "atoms_from_its_middle_ang": ["Sn 1.29 0.75 0.00", "Sn -1.29 -0.75 0.00"], "nearest_slab_atoms_ang": ["W -2.60 -1.41 -2.37", "W 2.52 1.54 -2.37", "W -0.05 0.08 -2.41"]}}, "lone_adatom": {"binding_against_the_free_atom_eV": {"r²SCAN+rVV10": 4.2, "RPBE": 3.42, "PBEsol": 4.29}, "in_r²SCAN+rVV10": {"each_atom's_nearest_in_the_slab_ang": ["W 2.79, W 2.79, W 3.14"], "heights_over_the_clean_slab's_highest_atom_but_H_ang": [2.32], "largest_move_of_a_slab_atom_but_H_ang": 0.07, "bader_charge_e": -0.01, "atoms'_Hirshfeld_moments_muB": [0.3], "moment_of_the_cell_muB": 0.8, "work_function_eV": 5.05}}, "free_atom's_unpaired_electrons": {"r²SCAN+rVV10": 2.0, "RPBE": 2.0, "PBEsol": 2.0}, "clean_slab_in_r²SCAN+rVV10": {"work_function_eV": 5.18}, "notes_on_the_results": {"doubts": ["The program questioned the state or energy of the free atom in PBEsol (fractionally_occupied_shell)."]}, "run_times": ["relaxations with a learned potential, and not DFT, 5 runs (85 to 86 atoms): 1 to 11 s each on one shared H100.", "search for a cluster's structures on the learned potential PET-MAD-S v1.6.0, 2 runs (85 to 86 atoms): 136 to 316 s each on 8 vCPUs (AMD EPYC).", "search for a cluster's structures on the learned potential PET-OMat-S v1.0.0, 2 runs (85 to 86 atoms): 100 to 193 s each on 8 vCPUs (AMD EPYC, Intel Xeon).", "r²SCAN+rVV10 points of a first look at a cluster, in the DFT code, 6 runs (85 to 86 atoms): 10 to 16 s each on one H100.", "r²SCAN+rVV10 points of a first look at a cluster (first steps chosen on PET-MAD-S v1.6.0, corrected to them), in the DFT code, 4 runs (85 to 86 atoms): 17 to 22 s each on one H100.", "r²SCAN+rVV10 points of a first look at a cluster (first steps chosen on PET-OMat-S v1.0.0, corrected to them), in the DFT code, 6 runs (85 to 86 atoms): 15 to 24 s each on one H100.", "r²SCAN+rVV10 points that relax a cluster (first steps chosen on PET-OMat-S v1.0.0, corrected to them), in the DFT code, 3 runs (85 to 86 atoms): 35 to 58 s each on one H100.", "r²SCAN+rVV10 points that relax a cluster, with the search for lower states (first steps chosen on PET-OMat-S v1.0.0, corrected to them), in the DFT code, 2 runs (86 atoms): 60 to 83 s each on one H100.", "r²SCAN+rVV10 points that relax a cluster, with the search for lower states, in the DFT code, 5 runs (85 to 86 atoms): 28 to 67 s each on one H100.", "r²SCAN+rVV10 points that relax a cluster (first steps chosen on PET-MAD-S v1.6.0, corrected to them), in the DFT code, 2 runs (85 to 86 atoms): 22 to 32 s each on one H100.", "RPBE points that relax a cluster, with the search for lower states, in the DFT code (86 atoms): 22 s on one H100.", "PBEsol points that relax a cluster, with the search for lower states, in the DFT code (86 atoms): 29 s on one H100.", "r²SCAN+rVV10 single points of a cluster lifted off its slab, with the search for lower states, in the DFT code (2 atoms): 9 s on one H100.", "r²SCAN+rVV10 relaxation of a clean slab (84 atoms): 321 s on 16 vCPUs (AMD EPYC).", "test of whether clusters break a slab's bonds, on the learned potential PET-MAD-S v1.6.0 (88 atoms): 145 s on 4 vCPUs (AMD EPYC).", "test of whether clusters break a slab's bonds, on the learned potential PET-OMat-S v1.0.0 (88 atoms): 93 s on 4 vCPUs (AMD EPYC).", "drawing of a cluster's random starts, 8 runs (85 to 88 atoms): 2 to 4 s each on 4 vCPUs (AMD EPYC, Intel Xeon).", "r²SCAN+rVV10 points that relax a cluster, with the search for lower states (first steps chosen on PET-MAD-S v1.6.0, corrected to them), in the DFT code (85 atoms): 85 s on one H100.", "RPBE relaxation of a clean slab, 2 runs (84 atoms): 19 to 276 s each on 16 vCPUs (AMD EPYC).", "RPBE points that relax a cluster, with the search for lower states (first steps chosen on PET-MAD-S v1.6.0, corrected to them), in the DFT code (85 atoms): 29 s on one H100.", "PBEsol relaxation of a clean slab, 2 runs (84 atoms): 14 to 209 s each on 16 vCPUs (AMD EPYC).", "PBEsol points that relax a cluster, with the search for lower states (first steps chosen on PET-MAD-S v1.6.0, corrected to them), in the DFT code (85 atoms): 45 s on one H100.", "r²SCAN+rVV10 single point of a clean slab, with the search for lower states, in the DFT code (84 atoms): 375 s on 16 vCPUs (AMD EPYC).", "r²SCAN+rVV10 states of a free atom in the DFT code (1 atoms): 148 s on 8 vCPUs (AMD EPYC).", "RPBE single point of a clean slab, with the search for lower states, in the DFT code (84 atoms): 190 s on 16 vCPUs (AMD EPYC).", "RPBE states of a free atom in the DFT code (1 atoms): 39 s on 8 vCPUs (AMD EPYC).", "PBEsol single point of a clean slab, with the search for lower states, in the DFT code (84 atoms): 194 s on 16 vCPUs (AMD EPYC).", "PBEsol states of a free atom in the DFT code (1 atoms): 70 s on 8 vCPUs (AMD EPYC)."]}